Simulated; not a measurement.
{"series": "Wet etching by F⁻ with NH₄⁺, with 3 further water molecules: Si(OH)₃ bound to SiH₃ through a bridge", "what_changes": "the bridge", "about": "These values are gathered from the members' own records, and the series may have further members that aren't given here. A pair of members is compared in the methods that have both. The methods disagree on it if two put it in opposite orders, each by more than any stated margin, and it's otherwise too close to tell if one is within that margin. Signs are counted likewise. A percentage is null where the mean size is within the margin. Agreement between methods doesn't show that they're right.", "quantities": [{"quantity": "the free-energy barrier at 25 °C, in kJ/mol, as the largest rise from the separate reactants, their complex or an intermediate", "methods_and_checks": ["Each cluster is a free molecule, whose name gives the bond that breaks after a dash, or as atoms 1 and 2 of its SMILES, and one step's rate isn't a film's etch rate. The functionals' values are def2-TZVPD single points by PySCF 2.15.1, in SMD water unless another continuum is named, on B3LYP-D4's structures, which a learned potential proposed, and with B3LYP-D4's vibrations. Any CCSD(T) is Psi4 1.11's DLPNO, with MP2's correction to the basis limit and ωB97M-V's solvation. The separate reactants are the cluster alone, and the etchant with its waters, each at 1 mol/L but for water, which is pure. Every method's barrier is along the path whose top is the lowest found by ωB97M-V, though it may start from a minimum beside that path, and every method's highest free energy is on that same path, which needn't be the lowest by the other methods. These calculations missed their check against measurements. ωB97M-V's barriers are 13 kJ/mol (17%) off on average for molecules in water, and order 49 of 53 clearly different pairs rightly, but its differences are about as far off as the measured ones are large. Against films' etch rates it's 27 kJ/mol (30%) off for Si, Ge and their compounds, and 44 (54%) too low for metals' oxides. It orders only 24 of 35 clear pairs of films rightly, and wrongly makes nitride faster than silica in dilute HF, and Ge slower than Si in H₂O₂.", "The etchant's parts start together, and the cost of bringing them together from a dilute bath is left out."], "members": [{"member": "Si(OH)₃–OSiH₃", "note": "Associative. Its zero leaves out the coming together of F⁻ and NH₄⁺ from a dilute bath, whose free energy is −6 kJ/mol by ωB97M-V at 1 mol/L, from three waters round each.", "ωB97M-V": 71.8, "PBE0-D3(BJ)": 69.8, "r²SCAN-D4": 63.4, "LC-ωPBE-D3(BJ)": 81.3, "ωB97M-V in C-PCM": 64.5}, {"member": "Si(OH)₃–NHSiH₃", "note": "Associative. Its zero leaves out the coming together of F⁻ and NH₄⁺ from a dilute bath, whose free energy is −6 kJ/mol by ωB97M-V at 1 mol/L, from three waters round each.", "ωB97M-V": 50.4, "PBE0-D3(BJ)": 52.4, "r²SCAN-D4": 45.0, "LC-ωPBE-D3(BJ)": 56.6, "ωB97M-V in C-PCM": 45.1}, {"member": "Si(OH)₃–N(SiH₃)₂", "note": "Associative. Its zero leaves out the coming together of F⁻ and NH₄⁺ from a dilute bath, whose free energy is −6 kJ/mol by ωB97M-V at 1 mol/L, from three waters round each.", "ωB97M-V": 68.8, "PBE0-D3(BJ)": 65.9, "r²SCAN-D4": 59.2, "LC-ωPBE-D3(BJ)": 73.5, "ωB97M-V in C-PCM": 59.2}, {"member": "Si(OH)₃–CH₂SiH₃", "note": "Associative. Its zero leaves out the coming together of F⁻ and NH₄⁺ from a dilute bath, whose free energy is −6 kJ/mol by ωB97M-V at 1 mol/L, from three waters round each.", "ωB97M-V": 148.9, "PBE0-D3(BJ)": 143.8, "r²SCAN-D4": 138.2, "LC-ωPBE-D3(BJ)": 167.6, "ωB97M-V in C-PCM": 139.3}], "agreement": {"margin": 4.0, "all methods": {"on_each_member's_sign": {"agree": 4, "disagree": 0}, "on_each_pair's_order": {"agree": 5, "disagree": 0, "too_close_to_tell": 1}}, "PBE0-D3(BJ) against ωB97M-V": {"on_each_member's_sign": {"agree": 4, "disagree": 0}, "on_each_pair's_order": {"agree": 5, "disagree": 0, "too_close_to_tell": 1}, "mean_difference": -2.0, "mean_absolute_difference_as_percent_of_the_mean_size": 3.5, "mean_absolute_difference_in_changes_between_members_as_percent_of_their_mean_size": 7.4}, "r²SCAN-D4 against ωB97M-V": {"on_each_member's_sign": {"agree": 4, "disagree": 0}, "on_each_pair's_order": {"agree": 5, "disagree": 0, "too_close_to_tell": 1}, "mean_difference": -8.53, "mean_absolute_difference_as_percent_of_the_mean_size": 10.0, "mean_absolute_difference_in_changes_between_members_as_percent_of_their_mean_size": 5.7}, "LC-ωPBE-D3(BJ) against ωB97M-V": {"on_each_member's_sign": {"agree": 4, "disagree": 0}, "on_each_pair's_order": {"agree": 5, "disagree": 0, "too_close_to_tell": 1}, "mean_difference": 9.77, "mean_absolute_difference_as_percent_of_the_mean_size": 11.5, "mean_absolute_difference_in_changes_between_members_as_percent_of_their_mean_size": 15.2}, "ωB97M-V in C-PCM against ωB97M-V": {"on_each_member's_sign": {"agree": 4, "disagree": 0}, "on_each_pair's_order": {"agree": 5, "disagree": 0, "too_close_to_tell": 1}, "mean_difference": -7.95, "mean_absolute_difference_as_percent_of_the_mean_size": 9.4, "mean_absolute_difference_in_changes_between_members_as_percent_of_their_mean_size": 5.1}}}, {"quantity": "the path's highest free energy above the separate reactants at 25 °C, in kJ/mol", "methods_and_checks": ["Each cluster is a free molecule, whose name gives the bond that breaks after a dash, or as atoms 1 and 2 of its SMILES, and one step's rate isn't a film's etch rate. The functionals' values are def2-TZVPD single points by PySCF 2.15.1, in SMD water unless another continuum is named, on B3LYP-D4's structures, which a learned potential proposed, and with B3LYP-D4's vibrations. Any CCSD(T) is Psi4 1.11's DLPNO, with MP2's correction to the basis limit and ωB97M-V's solvation. The separate reactants are the cluster alone, and the etchant with its waters, each at 1 mol/L but for water, which is pure. Every method's barrier is along the path whose top is the lowest found by ωB97M-V, though it may start from a minimum beside that path, and every method's highest free energy is on that same path, which needn't be the lowest by the other methods. These calculations missed their check against measurements. ωB97M-V's barriers are 13 kJ/mol (17%) off on average for molecules in water, and order 49 of 53 clearly different pairs rightly, but its differences are about as far off as the measured ones are large. Against films' etch rates it's 27 kJ/mol (30%) off for Si, Ge and their compounds, and 44 (54%) too low for metals' oxides. It orders only 24 of 35 clear pairs of films rightly, and wrongly makes nitride faster than silica in dilute HF, and Ge slower than Si in H₂O₂.", "The etchant's parts start together, and the cost of bringing them together from a dilute bath is left out."], "members": [{"member": "Si(OH)₃–OSiH₃", "ωB97M-V": 71.8, "PBE0-D3(BJ)": 69.8, "r²SCAN-D4": 63.4, "LC-ωPBE-D3(BJ)": 81.3, "ωB97M-V in C-PCM": 64.5}, {"member": "Si(OH)₃–NHSiH₃", "ωB97M-V": 50.4, "PBE0-D3(BJ)": 52.4, "r²SCAN-D4": 45.0, "LC-ωPBE-D3(BJ)": 56.6, "ωB97M-V in C-PCM": 45.1}, {"member": "Si(OH)₃–N(SiH₃)₂", "ωB97M-V": 68.8, "PBE0-D3(BJ)": 65.9, "r²SCAN-D4": 59.2, "LC-ωPBE-D3(BJ)": 73.5, "ωB97M-V in C-PCM": 59.2}, {"member": "Si(OH)₃–CH₂SiH₃", "ωB97M-V": 148.9, "PBE0-D3(BJ)": 143.8, "r²SCAN-D4": 138.2, "LC-ωPBE-D3(BJ)": 167.6, "ωB97M-V in C-PCM": 139.3}], "agreement": {"margin": 4.0, "all methods": {"on_each_member's_sign": {"agree": 4, "disagree": 0}, "on_each_pair's_order": {"agree": 5, "disagree": 0, "too_close_to_tell": 1}}, "PBE0-D3(BJ) against ωB97M-V": {"on_each_member's_sign": {"agree": 4, "disagree": 0}, "on_each_pair's_order": {"agree": 5, "disagree": 0, "too_close_to_tell": 1}, "mean_difference": -2.0, "mean_absolute_difference_as_percent_of_the_mean_size": 3.5, "mean_absolute_difference_in_changes_between_members_as_percent_of_their_mean_size": 7.4}, "r²SCAN-D4 against ωB97M-V": {"on_each_member's_sign": {"agree": 4, "disagree": 0}, "on_each_pair's_order": {"agree": 5, "disagree": 0, "too_close_to_tell": 1}, "mean_difference": -8.53, "mean_absolute_difference_as_percent_of_the_mean_size": 10.0, "mean_absolute_difference_in_changes_between_members_as_percent_of_their_mean_size": 5.7}, "LC-ωPBE-D3(BJ) against ωB97M-V": {"on_each_member's_sign": {"agree": 4, "disagree": 0}, "on_each_pair's_order": {"agree": 5, "disagree": 0, "too_close_to_tell": 1}, "mean_difference": 9.77, "mean_absolute_difference_as_percent_of_the_mean_size": 11.5, "mean_absolute_difference_in_changes_between_members_as_percent_of_their_mean_size": 15.2}, "ωB97M-V in C-PCM against ωB97M-V": {"on_each_member's_sign": {"agree": 4, "disagree": 0}, "on_each_pair's_order": {"agree": 5, "disagree": 0, "too_close_to_tell": 1}, "mean_difference": -7.95, "mean_absolute_difference_as_percent_of_the_mean_size": 9.4, "mean_absolute_difference_in_changes_between_members_as_percent_of_their_mean_size": 5.1}}}]}